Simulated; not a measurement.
{"series": "Core-level shifts of the host's atoms around a guest on a site of Sn next to Nb on a site of Sn in rutile SnO₂", "what_changes": "the guest and the charge, and with them at times the shape or the kind of site", "about": "These values are gathered from the members' own records, and the series may have further members that aren't given here. A pair of members is compared in the methods that have both. The methods disagree on it if two put it in opposite orders, each by more than any stated margin, and it's otherwise too close to tell if one is within that margin. Signs are counted likewise. A percentage is null where the mean size is within the margin. Agreement between methods doesn't show that they're right.", "quantities": [{"quantity": "the O 1s shift of any O that is bonded to H, or else of the defect's own O, or else of the one whose bonds it changes most, or if our count of bonds finds none, of the one within 5.5 Å that has the largest initial-state shift, against its own site in the perfect crystal (or, if it's on none, the mean of the sites), in eV", "methods_and_checks": ["Each is a ΔSCF shift in VASP, with a whole core hole, on r²SCAN's structure in a cell of 120 sites, and is positive for a higher binding energy. A small v is a vacancy. This method missed its lab check: r²SCAN's shifts of hosts' atoms were a mean 56% off those measured for the same bonds at surfaces, at interfaces and in films, mostly too large at charged defects and too small at neutral ones, and its shifts of guests were 89% off. That of Si–H in silicon had the wrong sign, and no metal's line was checked."], "members": [{"member": "Al_Sn–Nb_Sn(0)", "note": "The O is on or near a site of its own, 1.9 Å from the nearest part of the defect, and has 1 Nb at 1.93 Å, 1 Al at 2.09 Å and 1 Sn at 2.11 Å. Another O's initial-state shift in r²SCAN is the other way, -0.47 eV against this one's +0.23.", "r²SCAN": 0.02, "HSE06": 0.03, "PBEsol": 0.02}, {"member": "Ga_Sn–Nb_Sn(0)", "note": "The O is on or near a site of its own, 1.9 Å from the nearest part of the defect, and has 1 Nb at 1.92 Å, 1 Sn at 2.09 Å and 1 Ga at 2.17 Å.", "r²SCAN": -0.05, "HSE06": -0.03, "PBEsol": -0.04}, {"member": "In_Sn–Nb_Sn(0)", "note": "The O is on or near a site of its own, 1.9 Å from the nearest part of the defect, and has 1 Nb at 1.91 Å, 1 Sn at 2.08 Å and 1 In at 2.25 Å.", "r²SCAN": -0.02, "HSE06": 0.01, "PBEsol": -0.01}], "agreement": {"margin": 0.1, "all methods": {"on_each_member's_sign": {"agree": 0, "disagree": 0, "too_close_to_tell": 3}, "on_each_pair's_order": {"agree": 0, "disagree": 0, "too_close_to_tell": 3}}, "HSE06 against r²SCAN": {"on_each_member's_sign": {"agree": 0, "disagree": 0, "too_close_to_tell": 3}, "on_each_pair's_order": {"agree": 0, "disagree": 0, "too_close_to_tell": 3}, "mean_difference": 0.02, "mean_absolute_difference_as_percent_of_the_mean_size": null, "mean_absolute_difference_in_changes_between_members_as_percent_of_their_mean_size": null}, "PBEsol against r²SCAN": {"on_each_member's_sign": {"agree": 0, "disagree": 0, "too_close_to_tell": 3}, "on_each_pair's_order": {"agree": 0, "disagree": 0, "too_close_to_tell": 3}, "mean_difference": 0.00667, "mean_absolute_difference_as_percent_of_the_mean_size": null, "mean_absolute_difference_in_changes_between_members_as_percent_of_their_mean_size": null}}}]}